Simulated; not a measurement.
{"formula": "Ti2NiSb", "space_group": "P2_1/m", "property": "orbital make-up of the electronic states", "method": {"name": "r²SCAN, with Löwdin's projections of the states", "program": "our DFT code", "known_error": "In our tests on 61 crystals, our DFT code and VASP agreed within 0.05 eV on a centre and 1 point on a share nine times in ten, but another choice of orbitals often changes a share by 10 to 60% of itself, and typically moves a centre by 0.1 eV, or by 0.3 for an early metal's d and 0.7 for a metal's p."}, "notes": ["Our DFT code projects the states on free atoms' orbitals, made orthogonal by Löwdin's method, and our own script averages over energy, so counts and shares are approximate.", "A shell's centre is the mean energy of the middle 80% of its filled states, over all its element's atoms, and its marks are the means around their 10% and 90% points. Its count includes its share of the bonds, so a formally empty shell has one too.", "Energies are from the Fermi level, and states are counted down to −12 eV, or −17 for Ti 3d, Sb 5s and Sb 5p. A shell may have gaps between its marks, so its centre is a mean and needn't be a level. Weight in a distant band can pull a mark far out, and the centre too.", "Densities of states are of both spins, and are converged to about 5%, except beside narrow peaks and in dips. Those at the Fermi level are averaged over about 0.1 eV, so beside a steep edge they take in its tail.", "The rest of the states lies in shells that aren't named, such as most elements' outer s, or in no orbital, as between the atoms. Most metals' empty p shells aren't projected on, so their neighbours' counts and shares take in part of that weight.", "These states are calculated without spin–orbit coupling, which would split Sb 5p."], "values": {"filled_shells": {"Ti 3d": {"electrons_per_atom": 3.0, "centre_eV": -1.79, "lower_mark_eV": -4.4, "upper_mark_eV": -0.3}, "Ni 3d": {"electrons_per_atom": 8.8, "centre_eV": -2.59, "lower_mark_eV": -3.6, "upper_mark_eV": -1.5}, "Sb 5s": {"electrons_per_atom": 1.6, "centre_eV": -10.49, "lower_mark_eV": -11.4, "upper_mark_eV": -6.4}, "Sb 5p": {"electrons_per_atom": 3.9, "centre_eV": -3.91, "lower_mark_eV": -5.9, "upper_mark_eV": -1.4}}, "states_at_the_fermi_level_per_eV_per_atom": 0.84, "mean_states_per_eV_per_atom_in_ranges_from_the_fermi_level": {"−1.5 to 0 eV": 0.72, "−0.3 to 0 eV": 0.73, "0 to 0.3 eV": 1.11, "0 to 1.5 eV": 1.02}, "shares_at_the_fermi_level_percent": {"Ti 3d": 73, "Ni 3d": 17, "Sb 5p": 3, "the rest": 7}, "states_at_the_fermi_level_per_eV_per_atom_of_its_element": {"Ti 3d": 1.23, "Ni 3d": 0.57, "Sb 5s": 0.007, "Sb 5p": 0.1}}, "structure": {"cell": {"a": 5.326, "b": 3.7, "c": 7.272, "beta": 108.47}, "sites": [["Ti", "2e", 0.1689, 0.25, 0.4105], ["Ti", "2e", 0.7618, 0.25, 0.941], ["Ni", "2e", 0.1209, 0.25, 0.8047], ["Sb", "2e", 0.6114, 0.25, 0.2896]], "relaxed_in": "r²SCAN", "starting_structure": "a guess, made by putting other elements into a structure that a learned potential had relaxed, and scaling its cell"}, "ground_state": {"method": "r²SCAN", "program": "our DFT code", "energy_above_hull_meV_per_atom": 117, "magnetic_order": "none"}, "notes_on_the_results": {"notes": ["Within 1.5 eV of the Fermi level the density of states, per eV and atom and averaged over about 0.1 eV, is highest (1.63) at the upper end of that range. Within 1.5 eV of the Fermi level it is lowest (0.44) at −1.05 eV."]}, "run_times": {"this_property": ["Our DFT code, r²SCAN single point with density of states (8 atoms, 350 k-points, 2,340-point k-mesh for the density of states): 44 s on 16 vCPUs (AMD EPYC)."]}}